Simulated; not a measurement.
{"formula": "YMn2GaC", "space_group": "Cmcm", "property": "Bader charges", "method": {"name": "r²SCAN, with Bader's analysis of the density", "program": "our DFT code", "known_error": "In our tests on over 100 crystals, our DFT code's and VASP's mean charges of an element differed by 0.01 e in the median, and by about 0.3 e at most, in perchlorates, where our DFT code's match a calculation with all the electrons."}, "notes": ["A Bader charge is not an oxidation state: in a salt it's usually smaller, and in an alloy it also counts how the atoms share the space.", "Our own script averages the atoms' charges, and gives any maximum of the density on a bond between two like atoms of a non-metal or metalloid to those atoms.", "Electrons between the atoms, as in an electride, count as an atom's unless the density has a maximum there.", "The remaining notes are on the crystal's structure and ground state.", "r²SCAN can give a metal moments that are too large, or that the real one lacks, and can choose the wrong order."], "values": {"mean_charges_e": {"Y": 1.8, "Mn": 0.34, "Ga": -0.85, "C": -1.64}, "mean_basin_volumes_Å3": {"Y": 14.7, "Mn": 13.6, "Ga": 18.7, "C": 15.5}}, "structure": {"cell": {"a": 3.805, "b": 10.936, "c": 7.323}, "sites": [["Y", "4c", 0, 0.4561, 0.25], ["Mn", "8f", 0, 0.1654, 0.06], ["Ga", "4c", 0, 0.7374, 0.25], ["C", "4a", 0, 0, 0]], "relaxed_in": "r²SCAN", "starting_structure": "a guess, made by putting other elements into a structure that a learned potential had relaxed, and scaling its cell"}, "ground_state": {"method": "r²SCAN", "program": "our DFT code", "energy_above_hull_meV_per_atom": 58, "magnetic_order": "antiferromagnetic"}, "run_times": {"this_property": ["Our DFT code, r²SCAN single point with Bader charges (20 atoms, 400 k-points, spin-polarised): 55 s on 16 vCPUs (AMD EPYC)."]}}